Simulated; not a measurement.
{"reaction": "Ir(MeCp) + N2O → IrO(MeCp) + N2", "what": "Oxidation in the gas: N2O gives its O to the metal.", "abbreviations": {"MeCp": "methylcyclopentadienyl, C6H7"}, "about": "One reaction of two uncharged molecules in the gas. The first is a precursor for atomic layer or chemical vapour deposition, a fragment of one or the product of its earlier exchanges, and the other a co-reactant, etchant, by-product or radical that it may meet. Such reactions run where doses overlap, and are only analogues of those on a surface. The reaction was listed by rule, so the same pair may react faster in another way, and its molecules may never have been made. Each is taken as a monomer, though some, such as BH3 and many of Al's, dimerise. Formulas show which atoms are joined, and no multiple bonds.", "method": {"program": "PySCF 2.15.1, in Gaussian basis sets with density fitting. Elements beyond Kr have scalar-relativistic core potentials, and lighter ones no relativity.", "search": "The learned potential OrbMol-v2 searched each molecule's shapes, conformers and spins. It sought the path from random guesses with the bonds half made, and by drawing the free molecules together, and followed each saddle down on both sides. Isomers of one complex are taken to interconvert freely.", "structures": "The lowest few forms of each molecule and the lowest path's saddles were relaxed in ωB97X-D3(BJ), in def2-TZVP with def2-SVP on C and H. So were that path's intermediates, and the reactants' complex and the deepest one where the potential binds them by over 34 kJ/mol, in one whole spin. That functional also gave the harmonic vibrations (by finite differences), the dipoles, the Mayer bond orders and the Hirshfeld charges, whose free atoms are spherical, spin-restricted Hartree–Fock ones.", "energies": "Single points on those structures in def2-TZVPD, with no counterpoise correction. ωB97M-V is the main method, and each molecule has the spin that is lowest in it. Open shells are unrestricted, and so is a singlet saddle, pair's complex or molecule with a partly filled d shell, where ωB97X-D3(BJ) finds that lower. Those states were tested for stability only in that functional, from which the others start. The d⁰ molecules of Cr, Ru and Os were tested too, unless a doubt says otherwise, but are taken as open shells only where all four functionals prefer that by 8 kJ/mol or more, since exact exchange favours it. Other singlet molecules are restricted and untested. r²SCAN has no exact exchange, and usually puts barriers too low. Spin–orbit coupling is left out, but for the levels of free O, OH and halogen atoms, which are from separate first-order PBE0 runs in our DFT code.", "CCSD(T)": "On restricted Hartree–Fock orbitals with a frozen core, in def2-TZVPP, plus MP2's change on going to def2-QZVPP. It isn't extrapolated to a complete basis. Transition metals' outer s and p shells, and the d shells of Ga to Br and In to I, are correlated in these valence bases with no counterpoise correction, which overbinds their saddles and complexes (by up to 26 kJ/mol, or 39%, in a few tests in MP2).", "thermal_terms": "Ideal gases at 1 bar, of rigid rotors with unscaled harmonic vibrations, each in one conformer. The entropy of modes under about 100 cm⁻¹ is damped by Grimme's formula. All the methods share these terms.", "rates": "Transition-state theory from the free reactants over each saddle, with Eckart's tunnelling. That is in series with their meeting, as hard spheres 5 Å across, and with the products' parting, by detailed balance with such a meeting (or for a single product, with its falling apart at kT/h). They're forward rates, in the limit of high pressure, with any complex in a steady state. An error of 10 kJ/mol changes one eightfold at 300 °C. The shared entropies' error can be tenfold too, and isn't in the spread."}, "known_errors": ["Against measurements on small molecules, ωB97M-V missed three of our five marks. Its reaction enthalpies are off by 7 kJ/mol on average (8%) in 27 cases with no transition metal, which passed, and by 20 (24%) in 14 with one, which missed. Its 16 rates of abstraction are off threefold on average, which passed. Its 12 other rates are off twentyfold, and their changes between like cases by 106%, which missed. The worst are its only two of transition metals: Ti(NMe2)4 with NH3 is ten million times too slow, for no known reason, and Fe(CO)4 with H2, which changes spin, 20,000 times too fast. Its 20 activation energies are off by 7 kJ/mol (42%), which missed. In that order CCSD(T), which lacks that Ti case, is off by 6%, 16%, elevenfold, eightfold and 21%. Four more cases have no calculated rate. Nearly all the rates are of silanes and germanes, and none is of Mo, W, Ru, Rh or Ir, nor of an exchange between centres, a silylation, an addition to an oxo or a transfer of O.", "In 47 random cases with a rate, most of them small, a separate search from other random starts gave one over ten times higher in 1 (2%), by 300,000 times, and over ten times lower in 2.", "DFT refines only the potential's lowest saddle for a stage, unless that fails. "], "molecules": {"Ir(MeCp)": {"spin": "triplet", "other_spins_over_it_kJ_mol": {"singlet": {"ωB97M-V": 32.2, "PW6B95-D3(BJ)": 19.5, "PBE0-D3(BJ)": 25.1, "r²SCAN-D4": 26.0}}, "charges_e": ["Ir +0.03"], "dipole_D": 0.5, "symmetry_number": 1}, "N2O": {"spin": "singlet", "reacting_bonds": ["N–O 1.18 Å, order 1.74"], "charges_e": ["N +0.22"], "dipole_D": 0.16, "symmetry_number": 1}, "IrO(MeCp)": {"spin": "singlet", "reacting_bonds": ["Ir–O 1.71 Å, order 2.09"], "charges_e": ["Ir +0.15"], "dipole_D": 5.65, "symmetry_number": 1}, "N2": {"spin": "singlet", "dipole_D": 0.0, "symmetry_number": 2}}, "reaction_enthalpy_at_298_K_kJ_mol": {"ωB97M-V": -479.8, "PW6B95-D3(BJ)": -469.5, "PBE0-D3(BJ)": -448.5, "r²SCAN-D4": -463.3, "CCSD(T)": -534.9, "range": "86.4 kJ/mol, 18% of their mean size", "signs": "agree"}, "of_which_zero_point_kJ_mol": 0.1, "reaction_entropy_at_298_K_J_mol_K": -24.5, "ωB97M-V_reaction_free_energy_at_1_bar_kJ_mol": {"100 °C": -470.6, "200 °C": -468.2, "300 °C": -465.8, "400 °C": -463.3}, "paths": [{"whole_spin": "singlet", "tries": 176, "path": "The lowest found. A lower one may exist.", "stages": [{"no_barrier": "On the potential the free reactants can fall together into the products' complex with no barrier. ωB97X-D3(BJ) single points at 20 places on that approach, from +44 to -490 kJ/mol over those molecules in their lowest spins, show none over 4 kJ/mol, though one between two of them wouldn't show, and that functional and basis tend to bind more than ωB97M-V does."}]}, {"whole_spin": "triplet", "tries": 624, "path": "The lowest found. A lower one may exist.", "stages": [{"saddle_between": "the reactants' complex and the products' complex, by descents on the potential, whose saddle is like this one", "imaginary_mode_cm-1": "500i", "enthalpy_over_the_free_reactants_at_298_K_kJ_mol": {"ωB97M-V": -129.0, "PW6B95-D3(BJ)": -122.9, "PBE0-D3(BJ)": -119.9, "r²SCAN-D4": -140.6, "range": "20.7 kJ/mol, 16% of their mean size", "signs": "agree"}, "of_which_zero_point_kJ_mol": -4.1, "entropy_at_298_K_J_mol_K": -154.6, "parting": ["N–O 1.52 Å, order 0.80"], "forming": ["Ir–O 1.99 Å, order 0.75"], "other_bonds_between_the_two": ["Ir–N 2.17 Å, order 0.49", "Ir–N 2.49 Å, order 0.13"], "charge_on_the_first_reactants_atoms_e": 0.28, "spin_on_them": 1.07, "structure_Å": "Ir 0.00 0.00 0.00; C 0.84 0.15 3.14; H 1.86 0.45 2.85; H 0.59 0.63 4.10; H 0.83 -0.94 3.28; C -0.15 0.55 2.08; C -0.07 1.76 1.27; H 0.72 2.50 1.32; C -1.21 1.79 0.42; H -1.45 2.55 -0.32; C -1.99 0.61 0.70; H -2.91 0.33 0.19; C -1.38 -0.11 1.77; H -1.74 -1.03 2.21; N 0.00 -0.99 -1.94; N 1.09 -1.35 -1.79; O 1.69 -0.93 -0.46"}], "lowest_complexes_found": [{"what": "the products' complex", "enthalpy_over_the_free_reactants_at_298_K_kJ_mol": {"ωB97M-V": -355.4, "PW6B95-D3(BJ)": -353.3, "PBE0-D3(BJ)": -346.1, "r²SCAN-D4": -368.5, "range": "22.4 kJ/mol, 6% of their mean size", "signs": "agree"}, "entropy_at_298_K_J_mol_K": -152.7, "parting": ["N–O 3.59 Å, order 0.02"], "forming": ["Ir–O 1.82 Å, order 1.44"], "other_bonds_between_the_two": ["Ir–N 1.98 Å, order 0.67", "Ir–N 3.08 Å, order 0.13"], "charge_on_the_first_reactants_atoms_e": 0.24, "spin_on_them": 1.01}, {"what": "the reactants' complex", "enthalpy_over_the_free_reactants_at_298_K_kJ_mol": {"ωB97M-V": -108.4, "PW6B95-D3(BJ)": -132.4, "PBE0-D3(BJ)": -143.3, "r²SCAN-D4": -161.0, "range": "52.6 kJ/mol, 39% of their mean size", "signs": "agree"}, "entropy_at_298_K_J_mol_K": -149.4, "parting": ["N–O 1.21 Å, order 1.68"], "forming": ["Ir–O 4.09 Å, order 0.08"], "other_bonds_between_the_two": ["Ir–N 1.84 Å, order 1.31", "Ir–N 3.03 Å, order 0.13"], "charge_on_the_first_reactants_atoms_e": 0.22, "spin_on_them": 0.98}]}], "rates": {"whole_spin": "singlet", "no_saddle": "The methods enter only by the reaction's free energy, so their agreement says nothing of the rate's error.", "°C": [100, 200, 300, 400], "log10_rate_constant_cm3_per_molecule_and_s": {"hard spheres": [-9.4, -9.4, -9.4, -9.3]}, "ωB97M-V_log10_chance_per_collision": [0.0, 0.0, 0.0, 0.0], "ωB97M-V_limited_at_300_°C_by": "the reactants' meeting, so this is only a ceiling, and the need to line up can make the real rate far lower"}, "doubts": ["An open 5d shell has strong spin–orbit coupling, which is left out, and can move these energies by tens of kJ/mol.", "Some of these results are doubtful; see the notes after them."], "notes_on_the_results": {"doubts": ["The rate is the singlet path's, which the reactants in their lowest spins can reach only by a change of spin. That crossing wasn't calculated, and can make it far slower."]}, "run_times": ["search over shapes, conformers and spins, with the learned potential OrbMol-v2, 4 runs (2 to 15 atoms): 12 to 100 s each on 4 vCPUs (AMD EPYC, Intel Xeon).", "ωB97X-D3(BJ) relaxations and vibrations, and single points in four functionals, in PySCF, 2 runs (14 to 15 atoms): 634 to 3,401 s each on 8 vCPUs (AMD EPYC).", "ωB97X-D3(BJ) relaxations and vibrations, and single points in four functionals, in PySCF, 2 runs (2 to 3 atoms): 9 to 39 s each on 4 vCPUs (AMD EPYC).", "search for a reaction's path, with the learned potential OrbMol-v2, 4 runs (17 atoms): 808 to 976 s each on 16 vCPUs (AMD EPYC).", "ωB97X-D3(BJ) single points along a path, in PySCF (17 atoms): 1,845 s on 8 vCPUs (AMD EPYC).", "ωB97X-D3(BJ) saddle search and vibrations, and single points in four functionals, in PySCF (17 atoms): 2,321 s on 8 vCPUs (AMD EPYC).", "ωB97X-D3(BJ) relaxation of a complex, its vibrations, and single points in four functionals, in PySCF, 2 runs (17 atoms): 2,522 to 2,579 s each on 8 vCPUs (AMD EPYC).", "CCSD(T) in a triple-zeta basis, and MP2 in that and a quadruple-zeta one, in PySCF, 2 runs (14 to 15 atoms): 2,460 to 14,783 s each on 32 vCPUs (AMD EPYC).", "CCSD(T) in a triple-zeta basis, and MP2 in that and a quadruple-zeta one, in PySCF, 2 runs (2 to 3 atoms): 11 to 19 s each on 4 vCPUs (AMD EPYC)."]}